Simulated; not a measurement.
{"material": "P-3m1 MgBr₂(0001) on Pm-3m PbTiO₃(100)", "family": "junctions of semiconductors and insulators", "design": {"substrate": "PbTiO3 Pm-3m", "film": "MgBr2", "fit": 1}, "method": "One abrupt interface between two stoichiometric slabs in vacuum, at 0 K, with the film strained to the substrate. Indices are on the axes of each space group's standard setting. Each crystal was relaxed beforehand in r²SCAN+rVV10 in VASP. The learned potential PET-MAD ranked its faces and endings, and with D3 chose the arrangement, and but for magnetic metals and some other magnets set the film's thinning and inner displacements and each slab's far face, which DFT holds as they are. r²SCAN+rVV10 in our DFT code (PAW, 480 eV, dipole correction) relaxed up to 6 Å on each side of the interface, and the same atoms of each slab alone, for up to three pairs of endings. The values are those of the pair with the highest work of separation less the cost of its two cuts, which is the potential's less what the bare slabs gain in DFT. Band edges are those of the unstrained bulk crystals in HSE06, plus any spin–orbit shift from r²SCAN in VASP, lined up by the atoms' potentials in each slab's middle, and followed to the interface along any field there.", "check_against_measurements": {"summary": "The valence offsets were compared with published measurements on 103 pairs, whatever face was measured, and the conduction offsets on 40, many of them derived from measured gaps. They were 0.91 and 0.93 eV off (root mean square). Half of the valence offsets were within 0.38 eV, but 19 missed by over 1 eV, and the worst by 3.9 eV. Sorted afterwards, those with a face that is said to be made neutral by a partly filled plane, or with a warning of a field, did no better than predicting no change, and those with a gap of over 6 eV were about 1.2 eV off. The work and the dipole are unchecked. About a fifth of the library was added after this comparison: most of its magnets, ordered alloys and semimetals, every crystal of over 24 atoms, and those with Pr, Nd or a noble gas.", "properties": {"valence offset": {"bar": "missed, with a mean error in a change of 0.92 eV, against a bar of 0.35 and 1.76 for predicting no change", "least_change_taken_as_resolved": "0.95 eV"}, "conduction offset": {"bar": "missed, with a mean error in a change of 0.70 eV, against a bar of 0.35 and 1.42 for predicting no change", "least_change_taken_as_resolved": "0.95 eV"}}}, "warnings": ["Nothing tests how far the two crystals would react in time, or whether this interface could be grown. Other faces, endings or oxygen contents can give very different values."], "substrate": {"formula": "PbTiO3", "space_group": "Pm-3m", "lattice_lengths_A": [3.93, 3.93, 3.93], "face": "(100)", "cells_in_the_ending": 1, "outer_planes_before_relaxing": "TiO₂, PbO at 2.0 Å", "on_the_relaxed_bare_face": "each element's outermost atom lies at a depth of 0.0 Å for O, 0.2 Å for Ti and 1.7 Å for Pb", "hse06_gap_eV": 2.71, "r2scan_rvv10_gap_without_spin_orbit_coupling_eV": 1.91, "spin_orbit_coupling_included": true, "bare_ionisation_energy_eV": 6.44, "bare_electron_affinity_eV": 3.73}, "film": {"formula": "MgBr2", "space_group": "P-3m1", "lattice_lengths_A": [3.824, 3.824, 6.25], "face": "(0001)", "cells_in_the_ending": 1, "outer_planes_before_relaxing": "Br, Mg at 1.5 Å, Br at 3.0 Å", "on_the_relaxed_bare_face": "each element's outermost atom lies at a depth of 0.0 Å for Br and 1.5 Å for Mg", "note": "The lattice lengths are the unstrained crystal's, and the bare levels the strained film's.", "hse06_gap_eV": 5.46, "r2scan_rvv10_gap_without_spin_orbit_coupling_eV": 5.14, "spin_orbit_coupling_included": true, "bare_ionisation_energy_eV": 7.89, "bare_electron_affinity_eV": 2.43}, "fit": "6 cells of MgBr₂(0001) on 5 of PbTiO₃(100), with [11-20] along [010], in 77.2 Å² and 179 atoms; the film is strained by +2.8% and −1.1% in the plane and +0.0% along its normal", "values": {"valence_offset_eV": -1.65, "conduction_offset_eV": 1.1, "work_of_separation_J_per_m2": 0.28, "shortest_distance_across_A": 3.18, "interface_dipole_eV": -0.2, "alignment": "straddling (type I), with the lower conduction edge in PbTiO₃ and the higher valence edge in PbTiO₃"}, "standard_errors": {}, "definitions": {"valence_offset_eV": "The film's valence edge less the substrate's.", "conduction_offset_eV": "The film's conduction edge less the substrate's.", "work_of_separation_J_per_m2": "The energy to part the interface into two relaxed slabs, with the film still strained.", "shortest_distance_across_A": "The shortest distance between an atom of the substrate and one of the film.", "interface_dipole_eV": "How far joining raises the film's levels against the substrate's, from where a common vacuum level puts them."}, "search": ["the learned potential PET-MAD, with D3's dispersion, relaxed 32 placings of 2 pairs of endings, and has a work of separation of 0.31 J/m² for this one", "PbTiO₃ ends, before relaxing and in one cell of its face, in TiO₂, PbO at 2.0 Å", "MgBr₂ ends, before relaxing and in one cell of its face, in Br, Mg at 1.5 Å, Br at 3.0 Å"], "other_endings": ["in the same DFT with PbTiO₃ ending in PbO, TiO₂ at 2.0 Å, which ranks 0.04 J/m² behind: valence offset −2.80 eV, conduction offset −0.05 eV, dipole −0.13 eV and work of separation 0.24 J/m², with a bare ionisation energy of 5.21 eV for PbTiO₃ and Br–O nearest across (its joined cell's furthest atom, of Pb, moved 0.42 Å)"], "bonding": "shortest distance across 3.18 Å (Br–O, the film's atom first); contacts within 1.17 times their covalent radii and 0.7 Å of both atoms' shortest: Br–Ti 2.6 per nm² at 3.19–3.20 Å", "structure": {"cell_A": [[3.93, 0.0, 0.0], [0.0, 19.648, 0.0], [0.0, 0.0, 50.4]], "symbols": "Pb O Ti O O Pb O Ti O O Pb O Ti O O Pb O Ti O O Pb O Ti O O Pb O Ti O O Pb O Ti O O Pb O Ti O O Pb O Ti O O Pb O Ti O O Pb O Ti O O Pb O Ti O O Pb O Ti O O Pb O Ti O O Pb O Ti O O Pb O Ti O O Pb O Ti O O Pb O Ti O O Pb O Ti O O Pb O Ti O O Pb O Ti O O Pb O Ti O O Pb O Ti O O Pb O Ti O O Pb O Ti O O Br Mg Br Br Mg Br Br Mg Br Br Mg Br Br Mg Br Br Mg Br Br Mg Br Br Mg Br Br Mg Br Br Mg Br Br Mg Br Br Mg Br Br Mg Br Br Mg Br Br Mg Br Br Mg Br Br Mg Br Br Mg Br", "substrate_atoms": 125, "positions_from_the_learned_potential_A": [[0.44, 0.05, 7.15], [1.83, 1.96, 7.13], [2.09, 1.99, 9.01], [3.89, 1.93, 9.05], [1.84, 19.64, 9.01], [0.21, 0.03, 11.06], [1.88, 1.95, 11.03], [1.96, 1.96, 12.99], [0.0, 1.96, 12.99], [1.96, 0.0, 12.99], [0.0, 0.0, 14.95], [1.96, 1.96, 14.95], [1.96, 1.96, 16.92], [0.0, 1.96, 16.92], [1.96, 0.0, 16.92], [0.0, 0.0, 18.88], [1.96, 1.96, 18.88], [2.05, 2.05, 20.82], [3.92, 1.93, 20.79], [1.97, 19.6, 20.82], [3.88, 0.08, 23.07], [1.99, 1.97, 22.81], [1.92, 2.05, 24.63], [0.04, 1.89, 24.77], [2.0, 19.59, 24.66], [0.44, 3.98, 7.15], [1.83, 5.89, 7.13], [2.09, 5.92, 9.01], [3.89, 5.86, 9.05], [1.84, 3.92, 9.01], [0.21, 3.96, 11.06], [1.88, 5.88, 11.03], [1.96, 5.89, 12.99], [0.0, 5.89, 12.99], [1.96, 3.93, 12.99], [0.0, 3.93, 14.95], [1.96, 5.89, 14.95], [1.96, 5.89, 16.92], [0.0, 5.89, 16.92], [1.96, 3.93, 16.92], [0.0, 3.93, 18.88], [1.96, 5.89, 18.88], [1.9, 5.93, 20.82], [0.03, 5.86, 20.84], [1.99, 3.91, 20.81], [3.87, 4.08, 23.06], [2.02, 5.88, 22.86], [1.9, 6.04, 24.71], [0.07, 5.85, 24.83], [2.02, 3.88, 24.79], [0.44, 7.91, 7.15], [1.83, 9.82, 7.13], [2.09, 9.85, 9.01], [3.89, 9.79, 9.05], [1.84, 7.85, 9.01], [0.21, 7.89, 11.06], [1.88, 9.81, 11.03], [1.96, 9.82, 12.99], [0.0, 9.82, 12.99], [1.96, 7.86, 12.99], [0.0, 7.86, 14.95], [1.96, 9.82, 14.95], [1.96, 9.82, 16.92], [0.0, 9.82, 16.92], [1.96, 7.86, 16.92], [0.0, 7.86, 18.88], [1.96, 9.82, 18.88], [1.9, 9.92, 20.8], [0.03, 9.75, 20.81], [2.02, 7.81, 20.82], [3.82, 7.96, 22.79], [2.0, 9.71, 22.77], [1.87, 9.84, 24.6], [0.04, 9.78, 24.64], [2.02, 7.85, 24.83], [0.44, 11.84, 7.15], [1.83, 13.75, 7.13], [2.09, 13.78, 9.01], [3.89, 13.72, 9.05], [1.84, 11.78, 9.01], [0.21, 11.82, 11.06], [1.88, 13.74, 11.03], [1.96, 13.75, 12.99], [0.0, 13.75, 12.99], [1.96, 11.79, 12.99], [0.0, 11.79, 14.95], [1.96, 13.75, 14.95], [1.96, 13.75, 16.92], [0.0, 13.75, 16.92], [1.96, 11.79, 16.92], [0.0, 11.79, 18.88], [1.96, 13.75, 18.88], [1.89, 13.79, 20.83], [0.04, 13.73, 20.83], [2.0, 11.76, 20.81], [3.86, 11.91, 23.15], [2.02, 13.8, 22.87], [1.91, 13.9, 24.72], [0.06, 13.69, 24.84], [2.01, 11.7, 24.72], [0.44, 15.77, 7.15], [1.83, 17.68, 7.13], [2.09, 17.7, 9.01], [3.89, 17.65, 9.05], [1.84, 15.71, 9.01], [0.21, 15.75, 11.06], [1.88, 17.67, 11.03], [1.96, 17.68, 12.99], [0.0, 17.68, 12.99], [1.96, 15.72, 12.99], [0.0, 15.72, 14.95], [1.96, 17.68, 14.95], [1.96, 17.68, 16.92], [0.0, 17.68, 16.92], [1.96, 15.72, 16.92], [0.0, 15.72, 18.88], [1.96, 17.68, 18.88], [1.91, 17.77, 20.81], [0.02, 17.6, 20.83], [2.02, 15.67, 20.82], [3.8, 15.79, 22.77], [2.0, 17.54, 22.81], [1.88, 17.7, 24.63], [0.05, 17.66, 24.76], [2.02, 15.69, 24.91], [0.21, 14.26, 43.27], [2.17, 15.35, 41.77], [2.17, 13.16, 40.29], [0.21, 14.2, 37.04], [2.17, 15.29, 35.55], [2.17, 13.1, 34.06], [0.2, 14.1, 30.77], [2.16, 15.27, 29.35], [2.16, 13.12, 27.75], [2.17, 10.99, 43.27], [0.2, 12.07, 41.77], [0.21, 9.88, 40.29], [2.17, 10.92, 37.04], [0.21, 12.01, 35.55], [0.21, 9.83, 34.06], [2.19, 10.88, 30.71], [0.22, 11.97, 29.25], [0.24, 9.75, 27.78], [0.21, 7.71, 43.27], [2.17, 8.8, 41.77], [2.17, 6.61, 40.29], [0.21, 7.65, 37.04], [2.17, 8.74, 35.55], [2.17, 6.55, 34.06], [0.21, 7.58, 30.74], [2.18, 8.66, 29.28], [2.16, 6.4, 27.8], [2.17, 4.44, 43.27], [0.2, 5.52, 41.77], [0.21, 3.33, 40.29], [2.17, 4.37, 37.04], [0.21, 5.46, 35.55], [0.21, 3.28, 34.06], [2.18, 4.33, 30.85], [0.21, 5.34, 29.34], [0.22, 3.17, 27.9], [0.21, 1.16, 43.27], [2.17, 2.25, 41.77], [2.17, 0.06, 40.29], [0.21, 1.1, 37.04], [2.17, 2.19, 35.55], [2.17, 0.0, 34.06], [0.21, 1.03, 30.89], [2.18, 2.11, 29.43], [2.18, 19.58, 27.92], [2.17, 17.54, 43.27], [0.2, 18.62, 41.77], [0.21, 16.43, 40.29], [2.17, 17.47, 37.04], [0.21, 18.56, 35.55], [0.21, 16.38, 34.06], [2.17, 17.4, 30.88], [0.21, 18.49, 29.42], [0.21, 16.34, 27.88]], "relaxed_positions_A": [[0.44, 0.05, 7.15], [1.83, 1.96, 7.13], [2.09, 1.99, 9.01], [3.89, 1.93, 9.05], [1.84, 19.64, 9.01], [0.21, 0.03, 11.06], [1.88, 1.95, 11.03], [1.96, 1.96, 12.99], [0.0, 1.96, 12.99], [1.96, 0.0, 12.99], [0.0, 0.0, 14.95], [1.96, 1.96, 14.95], [1.96, 1.96, 16.92], [0.0, 1.96, 16.92], [1.96, 0.0, 16.92], [0.0, 0.0, 18.88], [1.96, 1.96, 18.88], [2.04, 2.04, 20.82], [3.92, 1.94, 20.8], [1.97, 19.61, 20.83], [3.89, 0.06, 23.08], [1.98, 1.97, 22.83], [1.93, 2.03, 24.64], [0.04, 1.89, 24.78], [2.01, 19.58, 24.68], [0.44, 3.98, 7.15], [1.83, 5.89, 7.13], [2.09, 5.92, 9.01], [3.89, 5.86, 9.05], [1.84, 3.92, 9.01], [0.21, 3.96, 11.06], [1.88, 5.88, 11.03], [1.96, 5.89, 12.99], [0.0, 5.89, 12.99], [1.96, 3.93, 12.99], [0.0, 3.93, 14.95], [1.96, 5.89, 14.95], [1.96, 5.89, 16.92], [0.0, 5.89, 16.92], [1.96, 3.93, 16.92], [0.0, 3.93, 18.88], [1.96, 5.89, 18.88], [1.9, 5.93, 20.81], [0.03, 5.87, 20.85], [1.99, 3.91, 20.82], [3.89, 4.05, 23.07], [2.01, 5.89, 22.87], [1.91, 6.02, 24.7], [0.07, 5.84, 24.83], [2.02, 3.87, 24.81], [0.44, 7.91, 7.15], [1.83, 9.82, 7.13], [2.09, 9.85, 9.01], [3.89, 9.79, 9.05], [1.84, 7.85, 9.01], [0.21, 7.89, 11.06], [1.88, 9.81, 11.03], [1.96, 9.82, 12.99], [0.0, 9.82, 12.99], [1.96, 7.86, 12.99], [0.0, 7.86, 14.95], [1.96, 9.82, 14.95], [1.96, 9.82, 16.92], [0.0, 9.82, 16.92], [1.96, 7.86, 16.92], [0.0, 7.86, 18.88], [1.96, 9.82, 18.88], [1.91, 9.91, 20.8], [0.03, 9.76, 20.82], [2.01, 7.82, 20.83], [3.84, 7.95, 22.78], [2.0, 9.71, 22.79], [1.89, 9.83, 24.6], [0.04, 9.78, 24.67], [2.02, 7.84, 24.86], [0.44, 11.84, 7.15], [1.83, 13.75, 7.13], [2.09, 13.78, 9.01], [3.89, 13.72, 9.05], [1.84, 11.78, 9.01], [0.21, 11.82, 11.06], [1.88, 13.74, 11.03], [1.96, 13.75, 12.99], [0.0, 13.75, 12.99], [1.96, 11.79, 12.99], [0.0, 11.79, 14.95], [1.96, 13.75, 14.95], [1.96, 13.75, 16.92], [0.0, 13.75, 16.92], [1.96, 11.79, 16.92], [0.0, 11.79, 18.88], [1.96, 13.75, 18.88], [1.9, 13.79, 20.82], [0.03, 13.74, 20.84], [2.0, 11.77, 20.82], [3.88, 11.89, 23.16], [2.01, 13.8, 22.87], [1.91, 13.89, 24.71], [0.06, 13.68, 24.84], [2.01, 11.7, 24.73], [0.44, 15.77, 7.15], [1.83, 17.68, 7.13], [2.09, 17.7, 9.01], [3.89, 17.65, 9.05], [1.84, 15.71, 9.01], [0.21, 15.75, 11.06], [1.88, 17.67, 11.03], [1.96, 17.68, 12.99], [0.0, 17.68, 12.99], [1.96, 15.72, 12.99], [0.0, 15.72, 14.95], [1.96, 17.68, 14.95], [1.96, 17.68, 16.92], [0.0, 17.68, 16.92], [1.96, 15.72, 16.92], [0.0, 15.72, 18.88], [1.96, 17.68, 18.88], [1.91, 17.77, 20.8], [0.02, 17.6, 20.84], [2.01, 15.67, 20.83], [3.83, 15.79, 22.75], [1.99, 17.54, 22.82], [1.88, 17.68, 24.63], [0.05, 17.66, 24.75], [2.03, 15.69, 24.93], [0.21, 14.25, 43.31], [2.17, 15.34, 41.82], [2.17, 13.15, 40.33], [0.21, 14.19, 37.08], [2.17, 15.28, 35.59], [2.17, 13.09, 34.1], [0.2, 14.11, 30.81], [2.16, 15.25, 29.34], [2.16, 13.08, 27.8], [2.17, 10.98, 43.31], [0.2, 12.07, 41.82], [0.21, 9.87, 40.33], [2.17, 10.92, 37.08], [0.21, 12.01, 35.59], [0.21, 9.82, 34.1], [2.18, 10.88, 30.78], [0.21, 11.96, 29.28], [0.22, 9.75, 27.84], [0.21, 7.71, 43.31], [2.17, 8.79, 41.82], [2.17, 6.6, 40.33], [0.21, 7.64, 37.08], [2.17, 8.73, 35.59], [2.17, 6.55, 34.1], [0.2, 7.58, 30.81], [2.17, 8.66, 29.33], [2.17, 6.42, 27.86], [2.17, 4.43, 43.31], [0.2, 5.52, 41.82], [0.21, 3.32, 40.33], [2.17, 4.37, 37.08], [0.21, 5.46, 35.59], [0.21, 3.27, 34.1], [2.17, 4.32, 30.88], [0.21, 5.35, 29.36], [0.2, 3.18, 27.9], [0.21, 1.16, 43.31], [2.17, 2.24, 41.82], [2.17, 0.05, 40.33], [0.21, 1.09, 37.08], [2.17, 2.18, 35.59], [2.17, -0.0, 34.1], [0.21, 1.03, 30.9], [2.17, 2.11, 29.41], [2.17, 19.58, 27.93], [2.17, 17.53, 43.31], [0.2, 18.61, 41.82], [0.21, 16.42, 40.33], [2.17, 17.47, 37.08], [0.21, 18.56, 35.59], [0.21, 16.37, 34.1], [2.17, 17.39, 30.89], [0.21, 18.49, 29.4], [0.2, 16.33, 27.88]], "largest_force_eV_per_A": 0.038}, "run_times": ["structure search with the learned potential PET-MAD and D3 (179 atoms): 682 s on 16 vCPUs (AMD EPYC).", "r²SCAN+rVV10 potentials and edges of a bulk crystal in our DFT code, 2 runs (3 to 5 atoms): 4 to 7 s each on 16 vCPUs (AMD EPYC).", "HSE06 band edges of a bulk crystal in our DFT code, 2 runs (3 to 5 atoms): 5 s each on 16 vCPUs (AMD EPYC).", "r²SCAN+rVV10 relaxation of a slab in our DFT code, 5 runs (54 to 179 atoms): 56 to 988 s each on 16 vCPUs (AMD EPYC, Intel Xeon).", "r²SCAN+rVV10 single point of a slab in our DFT code, 5 runs (54 to 179 atoms): 31 to 743 s each on 16 vCPUs (AMD EPYC, Intel Xeon)."]}